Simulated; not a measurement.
{"material": "P6/mmm MgB₂(10-11) on P4₂/mnm MgF₂(100)", "family": "metals on semiconductors and insulators", "design": {"substrate": "MgF2", "film": "MgB2", "fit": 1}, "method": "One abrupt interface between two stoichiometric slabs in vacuum, at 0 K, with the film strained to the substrate. Indices are on the axes of each space group's standard setting. Each crystal was relaxed beforehand in r²SCAN+rVV10 in VASP. The learned potential PET-MAD ranked its faces and endings, and with D3 chose the arrangement, and but for magnetic metals and some other magnets set the film's thinning and inner displacements and each slab's far face, which DFT holds as they are. r²SCAN+rVV10 in our DFT code (PAW, 480 eV, dipole correction) relaxed up to 6 Å on each side of the interface, and the same atoms of each slab alone, for up to three pairs of endings. The values are those of the pair with the highest work of separation less the cost of its two cuts, which is the potential's less what the bare slabs gain in DFT. Band edges are those of the unstrained bulk crystals in HSE06, plus any spin–orbit shift from r²SCAN in VASP, lined up by the atoms' potentials in each slab's middle, and followed to the interface along any field there.", "check_against_measurements": {"summary": "The barriers were compared with published measurements on 249 pairs, whatever face was measured and with a pair's two barriers related by its measured gap, and were 0.45 eV off for electrons and 0.53 for holes (root mean square), with the largest misses on wide gaps. Their differences between two substrates under one metal beat predicting none, though for electrons only narrowly without the gaps of over 5 eV, but those between two metals on one substrate didn't: they were 0.44 eV off against 0.38, though 70% of those measured at 0.2 eV or more had the right sign. The works were compared with those of 62 pairs, mostly from liquid drops on ceramics or glass and then raised by 28% (the median by which the solid metals' calculated surface energies exceed their liquids' measured surface tensions), and were 0.76 J/m² too high on average, most of all on nitrides, SiC and diamond, and their differences were worse than predicting none (1.04 against 0.54 J/m²). The dipole is unchecked. Where two metals' barriers were calculated to differ by 0.65 eV or more, the measured difference was typically a third of that, so a ranking of metals is the calculation's, and may not hold in real contacts. The 25 electron barriers that were calculated at 0.6 eV or less, with 1.5 eV or more for holes, were 0.5 eV too low on average. About a fifth of the library was added after this comparison: most of its magnets, ordered alloys and semimetals, every crystal of over 24 atoms, and those with Pr, Nd or a noble gas. Eleven electron barriers with those metals, seven of them Cr's, were then 0.77 eV off, or 0.43 without Cr on BN, which was 2.2 eV too low. Three more were stopped unfinished.", "properties": {"electron barrier": {"bar": "missed, with an error in a change of substrate of 0.63 eV, against a bar of 0.40 and 1.31 for predicting no change", "least_change_taken_as_resolved": "0.65 eV"}, "hole barrier": {"bar": "missed, with an error in a change of substrate of 0.80 eV, against a bar of 0.40 and 1.71 for predicting no change", "least_change_taken_as_resolved": "0.8 eV"}}, "failed": {"a barrier's change between two metals on one substrate": "an error of 0.44 eV, against a bar of 0.40 and 0.38 for predicting no change", "work of separation": "an error in a change of 1.04 J/m², against a bar of 0.45 and 0.54 for predicting no change"}}, "known_limit": "Against measurements of liquid metals on crystals with a gap, this method's works of separation did worse than predicting no change. They are those of ideal, clean faces, and can be many times the measured ones, above all on diamond, SiC and nitrides.", "warnings": ["Nothing tests how far the two crystals would react in time, or whether this interface could be grown. Other faces, endings or oxygen contents can give very different values."], "substrate": {"formula": "MgF2", "space_group": "P4_2/mnm", "lattice_lengths_A": [4.586, 4.586, 3.027], "face": "(100)", "cells_in_the_ending": 1, "outer_planes_before_relaxing": "F, Mg at 0.9 Å, F at 1.8 Å, F at 2.3 Å", "on_the_relaxed_bare_face": "each element's outermost atom lies at a depth of 0.0 Å for F and 1.0 Å for Mg", "hse06_gap_eV": 9.63, "r2scan_rvv10_gap_without_spin_orbit_coupling_eV": 8.14, "spin_orbit_coupling_included": false, "bare_ionisation_energy_eV": 11.62, "bare_electron_affinity_eV": 1.99}, "film": {"formula": "MgB2", "space_group": "P6/mmm", "lattice_lengths_A": [3.068, 3.068, 3.491], "face": "(10-11)", "cells_in_the_ending": 1, "outer_planes_before_relaxing": "B, Mg at 0.4 Å, B at 0.7 Å, B at 2.1 Å", "on_the_relaxed_bare_face": "each element's outermost atom lies at a depth of 0.0 Å for B and 0.2 Å for Mg", "note": "The lattice lengths are the unstrained crystal's, and the bare levels the strained film's.", "bare_work_function_eV": 3.6}, "fit": "6 cells of MgB₂(10-11) on 6 of MgF₂(100), with [10-1-2] along [001], in 83.3 Å² and 252 atoms; the film is strained by +3.5% and −0.3% in the plane and −1.1% along its normal", "values": {"electron_barrier_eV": 2.26, "hole_barrier_eV": 7.37, "work_of_separation_J_per_m2": 0.46, "shortest_distance_across_A": 1.81, "interface_dipole_eV": -0.64}, "standard_errors": {}, "definitions": {"electron_barrier_eV": "The substrate's conduction edge less the Fermi level.", "hole_barrier_eV": "The Fermi level less the substrate's valence edge.", "work_of_separation_J_per_m2": "The energy to part the interface into two relaxed slabs, with the film still strained.", "shortest_distance_across_A": "The shortest distance between an atom of the substrate and one of the film.", "interface_dipole_eV": "How far joining raises the film's levels against the substrate's, from where a common vacuum level puts them."}, "search": ["the learned potential PET-MAD, with D3's dispersion, relaxed 32 placings, and has a work of separation of 0.67 J/m² for this one", "MgF₂ ends, before relaxing and in one cell of its face, in F, Mg at 0.9 Å, F at 1.8 Å, F at 2.3 Å", "MgB₂ ends, before relaxing and in one cell of its face, in B, Mg at 0.4 Å, B at 0.7 Å, B at 2.1 Å"], "other_endings": [], "bonding": "shortest distance across 1.81 Å (B–F, the film's atom first); contacts within 1.17 times their covalent radii and 0.7 Å of both atoms' shortest: Mg–F 4.8 per nm² at 2.08–2.16 Å, B–Mg 1.2 per nm² at 2.50 Å", "structure": {"cell_A": [[9.08, 0.0, 0.0], [0.0, 9.173, 0.0], [0.0, 0.0, 44.8]], "symbols": "F Mg F F Mg F F Mg F F Mg F F Mg F F Mg F F Mg F F Mg F F Mg F F Mg F F Mg F F Mg F F Mg F F Mg F F Mg F F Mg F F Mg F F Mg F F Mg F F Mg F F Mg F F Mg F F Mg F F Mg F F Mg F F Mg F F Mg F F Mg F F Mg F F Mg F F Mg F F Mg F F Mg F F Mg F F Mg F F Mg F F Mg F F Mg F F Mg F F Mg F F Mg F F Mg F F Mg F F Mg F F Mg F F Mg F F Mg F F Mg F B Mg B B Mg B B Mg B B Mg B B Mg B B Mg B B Mg B B Mg B B Mg B B Mg B B Mg B B Mg B B Mg B B Mg B B Mg B B Mg B B Mg B B Mg B B Mg B B Mg B B Mg B B Mg B B Mg B B Mg B B Mg B B Mg B B Mg B B Mg B B Mg B B Mg B B Mg B B Mg B B Mg B B Mg B B Mg B B Mg B", "substrate_atoms": 144, "positions_from_the_learned_potential_A": [[9.08, 1.64, 7.18], [1.51, 2.24, 8.16], [9.08, 3.31, 9.01], [1.51, 0.95, 9.62], [9.08, 0.0, 10.5], [1.51, 3.66, 11.39], [0.0, 1.37, 11.91], [1.51, 2.29, 12.81], [0.0, 3.2, 13.71], [1.51, 0.9, 14.2], [0.0, 0.0, 15.1], [1.51, 3.68, 16.01], [0.0, 1.39, 16.49], [1.51, 2.29, 17.39], [0.0, 3.2, 18.3], [1.51, 0.9, 18.78], [0.0, 0.0, 19.69], [1.52, 3.68, 20.61], [0.04, 1.34, 21.17], [1.54, 2.35, 22.03], [9.07, 3.3, 22.84], [1.6, 1.06, 23.58], [0.02, 0.06, 23.93], [1.22, 3.65, 25.19], [9.08, 6.22, 7.18], [1.51, 6.82, 8.16], [9.08, 7.89, 9.01], [1.51, 5.54, 9.62], [9.08, 4.59, 10.5], [1.51, 8.25, 11.39], [0.0, 5.96, 11.91], [1.51, 6.88, 12.81], [0.0, 7.78, 13.71], [1.51, 5.49, 14.2], [0.0, 4.59, 15.1], [1.51, 8.27, 16.01], [0.0, 5.97, 16.49], [1.51, 6.88, 17.39], [0.0, 7.78, 18.3], [1.51, 5.49, 18.78], [0.0, 4.59, 19.69], [1.53, 8.25, 20.65], [0.04, 5.9, 21.14], [1.55, 6.86, 22.04], [9.03, 7.74, 22.8], [1.54, 5.61, 23.62], [8.99, 4.7, 24.31], [1.14, 8.3, 25.16], [3.03, 1.64, 7.18], [4.54, 2.24, 8.16], [3.03, 3.31, 9.01], [4.54, 0.95, 9.62], [3.03, 0.0, 10.5], [4.54, 3.66, 11.39], [3.03, 1.37, 11.91], [4.54, 2.29, 12.81], [3.03, 3.2, 13.71], [4.54, 0.9, 14.2], [3.03, 0.0, 15.1], [4.54, 3.68, 16.01], [3.03, 1.39, 16.49], [4.54, 2.29, 17.39], [3.03, 3.2, 18.3], [4.54, 0.9, 18.78], [3.03, 0.0, 19.69], [4.53, 3.67, 20.61], [3.01, 1.37, 21.15], [4.51, 2.3, 22.01], [3.04, 3.28, 22.97], [4.5, 1.01, 23.53], [3.05, 9.13, 24.64], [4.76, 3.52, 25.22], [3.03, 6.22, 7.18], [4.54, 6.82, 8.16], [3.03, 7.89, 9.01], [4.54, 5.54, 9.62], [3.03, 4.59, 10.5], [4.54, 8.25, 11.39], [3.03, 5.96, 11.91], [4.54, 6.88, 12.81], [3.03, 7.78, 13.71], [4.54, 5.49, 14.2], [3.03, 4.59, 15.1], [4.54, 8.27, 16.01], [3.03, 5.97, 16.49], [4.54, 6.88, 17.39], [3.03, 7.78, 18.3], [4.54, 5.49, 18.78], [3.03, 4.59, 19.69], [4.53, 8.26, 20.66], [3.04, 5.92, 21.2], [4.52, 6.87, 22.1], [3.02, 7.82, 23.07], [4.54, 5.55, 23.7], [2.99, 4.48, 24.52], [4.85, 8.28, 25.2], [6.05, 1.64, 7.18], [7.57, 2.24, 8.16], [6.05, 3.31, 9.01], [7.57, 0.95, 9.62], [6.05, 0.0, 10.5], [7.57, 3.66, 11.39], [6.05, 1.37, 11.91], [7.57, 2.29, 12.81], [6.05, 3.2, 13.71], [7.57, 0.9, 14.2], [6.05, 0.0, 15.1], [7.57, 3.68, 16.01], [6.05, 1.39, 16.49], [7.57, 2.29, 17.39], [6.05, 3.2, 18.3], [7.57, 0.9, 18.78], [6.05, 0.0, 19.69], [7.57, 3.7, 20.57], [6.04, 1.36, 21.13], [7.57, 2.36, 21.9], [6.06, 3.23, 22.85], [7.56, 1.02, 23.3], [6.07, 0.05, 24.08], [7.66, 3.08, 25.05], [6.05, 6.22, 7.18], [7.57, 6.82, 8.16], [6.05, 7.89, 9.01], [7.57, 5.54, 9.62], [6.05, 4.59, 10.5], [7.57, 8.25, 11.39], [6.05, 5.96, 11.91], [7.57, 6.88, 12.81], [6.05, 7.78, 13.71], [7.57, 5.49, 14.2], [6.05, 4.59, 15.1], [7.57, 8.27, 16.01], [6.05, 5.97, 16.49], [7.57, 6.88, 17.39], [6.05, 7.78, 18.3], [7.57, 5.49, 18.78], [6.05, 4.59, 19.69], [7.57, 8.25, 20.59], [5.99, 5.91, 21.14], [7.55, 6.81, 21.88], [6.11, 7.78, 22.85], [7.5, 5.48, 23.38], [6.14, 4.47, 24.32], [7.67, 8.61, 25.09], [8.21, 2.69, 37.62], [6.13, 4.22, 37.48], [8.65, 4.22, 37.28], [0.7, 4.21, 35.73], [7.73, 2.68, 35.29], [5.72, 4.21, 35.05], [6.82, 4.21, 33.64], [0.3, 4.21, 33.28], [7.38, 2.68, 32.95], [8.48, 2.68, 31.56], [6.51, 4.21, 31.23], [9.03, 4.22, 30.87], [5.64, 2.67, 29.48], [8.13, 2.68, 29.13], [6.15, 4.2, 28.79], [7.21, 4.22, 27.34], [5.15, 2.65, 27.02], [7.54, 2.73, 26.62], [8.21, 5.75, 37.62], [6.13, 7.27, 37.48], [8.65, 7.28, 37.28], [0.7, 7.27, 35.73], [7.73, 5.74, 35.29], [5.72, 7.27, 35.05], [6.82, 7.27, 33.64], [0.3, 7.27, 33.28], [7.38, 5.74, 32.95], [8.48, 5.74, 31.56], [6.51, 7.27, 31.23], [9.04, 7.25, 30.86], [5.65, 5.74, 29.51], [8.1, 5.74, 29.12], [6.18, 7.28, 28.8], [7.25, 7.25, 27.32], [5.33, 5.78, 27.19], [7.75, 5.72, 26.69], [3.67, 4.22, 37.62], [1.59, 5.75, 37.48], [4.11, 5.75, 37.28], [5.24, 5.74, 35.73], [3.19, 4.21, 35.29], [1.18, 5.74, 35.05], [2.28, 5.74, 33.64], [4.84, 5.74, 33.28], [2.84, 4.21, 32.95], [3.94, 4.21, 31.56], [1.95, 5.74, 31.24], [4.52, 5.74, 30.88], [1.06, 4.2, 29.47], [3.68, 4.2, 29.27], [1.53, 5.73, 28.84], [2.82, 5.75, 27.13], [0.67, 4.22, 27.06], [3.13, 4.21, 27.06], [8.21, 8.8, 37.62], [6.13, 1.16, 37.48], [8.65, 1.16, 37.28], [0.7, 1.15, 35.73], [7.73, 8.8, 35.29], [5.72, 1.15, 35.05], [6.82, 1.15, 33.64], [0.3, 1.15, 33.28], [7.38, 8.79, 32.95], [8.48, 8.79, 31.56], [6.51, 1.15, 31.22], [9.03, 1.15, 30.86], [5.66, 8.81, 29.49], [8.15, 8.79, 29.13], [6.19, 1.17, 28.77], [7.19, 1.17, 27.21], [5.17, 8.83, 27.11], [7.55, 8.78, 26.71], [3.67, 7.28, 37.62], [1.59, 8.8, 37.48], [4.11, 8.8, 37.28], [5.24, 8.8, 35.73], [3.19, 7.27, 35.29], [1.18, 8.8, 35.05], [2.28, 8.8, 33.64], [4.84, 8.8, 33.28], [2.84, 7.26, 32.95], [3.94, 7.27, 31.56], [1.94, 8.79, 31.22], [4.52, 8.81, 30.87], [1.06, 7.26, 29.44], [3.66, 7.28, 29.26], [1.54, 8.77, 28.78], [2.75, 8.82, 27.36], [0.65, 7.22, 26.84], [3.13, 7.29, 26.99], [3.67, 1.16, 37.62], [1.59, 2.69, 37.48], [4.11, 2.69, 37.28], [5.24, 2.68, 35.73], [3.19, 1.15, 35.29], [1.18, 2.68, 35.05], [2.28, 2.68, 33.64], [4.84, 2.68, 33.28], [2.84, 1.15, 32.95], [3.94, 1.15, 31.56], [1.94, 2.68, 31.23], [4.52, 2.67, 30.88], [1.06, 1.14, 29.48], [3.62, 1.16, 29.2], [1.56, 2.69, 28.81], [2.74, 2.67, 27.4], [0.77, 1.17, 27.15], [3.2, 1.16, 26.86]], "relaxed_positions_A": [[9.08, 1.64, 7.18], [1.51, 2.24, 8.16], [9.08, 3.31, 9.01], [1.51, 0.95, 9.62], [9.08, 0.0, 10.5], [1.51, 3.66, 11.39], [0.0, 1.37, 11.91], [1.51, 2.29, 12.81], [0.0, 3.2, 13.71], [1.51, 0.9, 14.2], [0.0, 0.0, 15.1], [1.51, 3.68, 16.01], [0.0, 1.39, 16.49], [1.51, 2.29, 17.39], [0.0, 3.2, 18.3], [1.51, 0.9, 18.78], [0.0, 0.0, 19.69], [1.54, 3.65, 20.56], [0.02, 1.35, 21.15], [1.54, 2.33, 22.03], [9.13, 3.36, 22.72], [1.57, 1.04, 23.56], [0.02, 0.04, 24.05], [1.23, 3.64, 25.21], [9.08, 6.22, 7.18], [1.51, 6.82, 8.16], [9.08, 7.89, 9.01], [1.51, 5.54, 9.62], [9.08, 4.59, 10.5], [1.51, 8.25, 11.39], [0.0, 5.96, 11.91], [1.51, 6.88, 12.81], [0.0, 7.78, 13.71], [1.51, 5.49, 14.2], [0.0, 4.59, 15.1], [1.51, 8.27, 16.01], [0.0, 5.97, 16.49], [1.51, 6.88, 17.39], [0.0, 7.78, 18.3], [1.51, 5.49, 18.78], [0.0, 4.59, 19.69], [1.53, 8.23, 20.61], [0.03, 5.92, 21.13], [1.55, 6.87, 22.07], [9.06, 7.81, 22.78], [1.54, 5.58, 23.61], [8.97, 4.62, 24.26], [1.18, 8.31, 25.26], [3.03, 1.64, 7.18], [4.54, 2.24, 8.16], [3.03, 3.31, 9.01], [4.54, 0.95, 9.62], [3.03, 0.0, 10.5], [4.54, 3.66, 11.39], [3.03, 1.37, 11.91], [4.54, 2.29, 12.81], [3.03, 3.2, 13.71], [4.54, 0.9, 14.2], [3.03, 0.0, 15.1], [4.54, 3.68, 16.01], [3.03, 1.39, 16.49], [4.54, 2.29, 17.39], [3.03, 3.2, 18.3], [4.54, 0.9, 18.78], [3.03, 0.0, 19.69], [4.51, 3.63, 20.55], [3.01, 1.36, 21.13], [4.51, 2.27, 22.0], [3.04, 3.25, 22.96], [4.54, 0.99, 23.52], [3.07, 9.15, 24.72], [4.74, 3.65, 25.28], [3.03, 6.22, 7.18], [4.54, 6.82, 8.16], [3.03, 7.89, 9.01], [4.54, 5.54, 9.62], [3.03, 4.59, 10.5], [4.54, 8.25, 11.39], [3.03, 5.96, 11.91], [4.54, 6.88, 12.81], [3.03, 7.78, 13.71], [4.54, 5.49, 14.2], [3.03, 4.59, 15.1], [4.54, 8.27, 16.01], [3.03, 5.97, 16.49], [4.54, 6.88, 17.39], [3.03, 7.78, 18.3], [4.54, 5.49, 18.78], [3.03, 4.59, 19.69], [4.52, 8.25, 20.63], [3.04, 5.95, 21.18], [4.51, 6.9, 22.12], [3.01, 7.85, 23.06], [4.5, 5.57, 23.65], [2.97, 4.43, 24.56], [4.83, 8.21, 25.21], [6.05, 1.64, 7.18], [7.57, 2.24, 8.16], [6.05, 3.31, 9.01], [7.57, 0.95, 9.62], [6.05, 0.0, 10.5], [7.57, 3.66, 11.39], [6.05, 1.37, 11.91], [7.57, 2.29, 12.81], [6.05, 3.2, 13.71], [7.57, 0.9, 14.2], [6.05, 0.0, 15.1], [7.57, 3.68, 16.01], [6.05, 1.39, 16.49], [7.57, 2.29, 17.39], [6.05, 3.2, 18.3], [7.57, 0.9, 18.78], [6.05, 0.0, 19.69], [7.57, 3.67, 20.53], [6.06, 1.35, 21.11], [7.57, 2.38, 21.97], [5.98, 3.32, 22.69], [7.57, 1.02, 23.35], [6.09, 0.03, 24.18], [7.56, 3.41, 24.69], [6.05, 6.22, 7.18], [7.57, 6.82, 8.16], [6.05, 7.89, 9.01], [7.57, 5.54, 9.62], [6.05, 4.59, 10.5], [7.57, 8.25, 11.39], [6.05, 5.96, 11.91], [7.57, 6.88, 12.81], [6.05, 7.78, 13.71], [7.57, 5.49, 14.2], [6.05, 4.59, 15.1], [7.57, 8.27, 16.01], [6.05, 5.97, 16.49], [7.57, 6.88, 17.39], [6.05, 7.78, 18.3], [7.57, 5.49, 18.78], [6.05, 4.59, 19.69], [7.57, 8.23, 20.54], [6.0, 5.93, 21.14], [7.55, 6.86, 21.92], [6.09, 7.85, 22.82], [7.5, 5.64, 23.44], [6.09, 4.5, 24.2], [7.66, 8.53, 25.15], [8.24, 2.57, 37.89], [6.16, 4.1, 37.75], [8.68, 4.1, 37.55], [0.72, 4.09, 36.0], [7.76, 2.56, 35.56], [5.75, 4.09, 35.32], [6.85, 4.09, 33.91], [0.33, 4.09, 33.55], [7.41, 2.56, 33.22], [8.51, 2.56, 31.83], [6.53, 4.09, 31.48], [9.05, 4.1, 31.13], [5.65, 2.55, 29.69], [8.2, 2.56, 29.45], [6.15, 4.08, 29.04], [7.25, 4.1, 27.51], [5.14, 2.54, 27.04], [7.57, 2.55, 27.13], [8.24, 5.63, 37.89], [6.16, 7.16, 37.75], [8.68, 7.16, 37.55], [0.72, 7.15, 36.0], [7.76, 5.62, 35.56], [5.75, 7.15, 35.32], [6.85, 7.15, 33.91], [0.33, 7.15, 33.55], [7.41, 5.62, 33.22], [8.51, 5.62, 31.83], [6.53, 7.15, 31.48], [9.05, 7.14, 31.12], [5.67, 5.62, 29.73], [8.16, 5.63, 29.38], [6.16, 7.15, 29.03], [7.22, 7.12, 27.5], [5.32, 5.62, 27.4], [7.79, 5.61, 26.94], [3.7, 4.1, 37.89], [1.62, 5.63, 37.75], [4.14, 5.63, 37.55], [5.26, 5.62, 36.0], [3.22, 4.09, 35.56], [1.21, 5.62, 35.32], [2.31, 5.62, 33.91], [4.87, 5.62, 33.55], [2.87, 4.09, 33.22], [3.97, 4.09, 31.83], [1.97, 5.62, 31.49], [4.53, 5.62, 31.15], [1.08, 4.1, 29.69], [3.69, 4.08, 29.5], [1.53, 5.62, 29.07], [2.8, 5.64, 27.43], [0.67, 4.11, 27.17], [3.09, 4.09, 27.28], [8.24, 8.69, 37.89], [6.16, 1.04, 37.75], [8.68, 1.04, 37.55], [0.72, 1.03, 36.0], [7.76, 8.68, 35.56], [5.75, 1.03, 35.32], [6.85, 1.03, 33.91], [0.33, 1.03, 33.55], [7.41, 8.68, 33.22], [8.51, 8.68, 31.83], [6.53, 1.03, 31.48], [9.07, 1.03, 31.13], [5.66, 8.68, 29.68], [8.19, 8.67, 29.39], [6.15, 1.04, 29.04], [7.23, 1.02, 27.41], [5.14, 8.69, 27.21], [7.52, 8.64, 26.95], [3.7, 7.16, 37.89], [1.62, 8.69, 37.75], [4.14, 8.69, 37.55], [5.26, 8.68, 36.0], [3.22, 7.15, 35.56], [1.21, 8.68, 35.32], [2.31, 8.68, 33.91], [4.87, 8.68, 33.55], [2.87, 7.15, 33.22], [3.97, 7.15, 31.83], [1.97, 8.68, 31.47], [4.52, 8.69, 31.13], [1.07, 7.14, 29.66], [3.68, 7.15, 29.49], [1.58, 8.65, 29.01], [2.75, 8.71, 27.55], [0.67, 7.12, 26.99], [3.09, 7.18, 27.22], [3.7, 1.04, 37.89], [1.62, 2.57, 37.75], [4.14, 2.57, 37.55], [5.26, 2.56, 36.0], [3.22, 1.04, 35.56], [1.21, 2.56, 35.32], [2.31, 2.56, 33.91], [4.87, 2.56, 33.55], [2.87, 1.03, 33.22], [3.97, 1.03, 31.83], [1.98, 2.56, 31.48], [4.52, 2.55, 31.13], [1.1, 1.03, 29.69], [3.65, 1.04, 29.39], [1.59, 2.59, 29.03], [2.74, 2.56, 27.57], [0.8, 1.06, 27.36], [3.25, 1.06, 26.97]], "largest_force_eV_per_A": 0.071}, "run_times": ["structure search with the learned potential PET-MAD and D3 (252 atoms): 421 s on 16 vCPUs (AMD EPYC).", "r²SCAN+rVV10 potentials and edges of a bulk crystal in our DFT code (6 atoms): 3 s on 16 vCPUs (AMD EPYC).", "HSE06 band edges of a bulk crystal in our DFT code (6 atoms): 5 s on 16 vCPUs (Intel Xeon).", "r²SCAN+rVV10 relaxation of a slab in our DFT code, 3 runs (108 to 252 atoms): 116 to 1,530 s each on 16 vCPUs (Intel Xeon).", "r²SCAN+rVV10 single point of a slab in our DFT code, 3 runs (108 to 252 atoms): 98 to 504 s each on 16 vCPUs (Intel Xeon)."]}